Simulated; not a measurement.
{"material": "Ibam Na₃AgO₂(110) on Imma Zn₂SnO₄(001) [spinel (100)]", "family": "junctions of semiconductors and insulators", "design": {"substrate": "Zn2SnO4", "film": "Na3AgO2", "fit": 1}, "method": "One abrupt interface between two stoichiometric slabs in vacuum, at 0 K, with the film strained to the substrate. Indices are on the axes of each space group's standard setting. Each crystal was relaxed beforehand in r²SCAN+rVV10 in VASP. The learned potential PET-MAD ranked its faces and endings, and with D3 chose the arrangement, and but for magnetic metals and some other magnets set the film's thinning and inner displacements and each slab's far face, which DFT holds as they are. r²SCAN+rVV10 in our DFT code (PAW, 480 eV, dipole correction) relaxed up to 6 Å on each side of the interface, and the same atoms of each slab alone, for up to three pairs of endings. The values are those of the pair with the highest work of separation less the cost of its two cuts, which is the potential's less what the bare slabs gain in DFT. Band edges are those of the unstrained bulk crystals in HSE06, plus any spin–orbit shift from r²SCAN in VASP, lined up by the atoms' potentials in each slab's middle, and followed to the interface along any field there.", "check_against_measurements": {"summary": "The valence offsets were compared with published measurements on 103 pairs, whatever face was measured, and the conduction offsets on 40, many of them derived from measured gaps. They were 0.91 and 0.93 eV off (root mean square). Half of the valence offsets were within 0.38 eV, but 19 missed by over 1 eV, and the worst by 3.9 eV. Sorted afterwards, those with a face that is said to be made neutral by a partly filled plane, or with a warning of a field, did no better than predicting no change, and those with a gap of over 6 eV were about 1.2 eV off. The work and the dipole are unchecked. About a fifth of the library was added after this comparison: most of its magnets, ordered alloys and semimetals, every crystal of over 24 atoms, and those with Pr, Nd or a noble gas.", "properties": {"valence offset": {"bar": "missed, with a mean error in a change of 0.92 eV, against a bar of 0.35 and 1.76 for predicting no change", "least_change_taken_as_resolved": "0.95 eV"}, "conduction offset": {"bar": "missed, with a mean error in a change of 0.70 eV, against a bar of 0.35 and 1.42 for predicting no change", "least_change_taken_as_resolved": "0.95 eV"}}}, "known_limit": "Our DFT code often warns that a k-mesh, which is shifted off Γ, lacks the crystal's symmetry. For 107 bulk crystals with that warning, the HSE06 gaps were within 0.1 eV of VASP's. Its effect on the slabs is untested.", "warnings": ["Zn₂SnO₄ is a small ordered cell, which stands for a crystal whose mixed atoms are usually disordered. Its gap and band edges may differ from a random one's by a few tenths of an eV.", "Nothing tests how far the two crystals would react in time, or whether this interface could be grown. Other faces, endings or oxygen contents can give very different values."], "caution": "Some of these results are doubtful; see the notes after them.", "substrate": {"formula": "Zn2SnO4", "space_group": "Imma", "lattice_lengths_A": [5.984, 6.236, 8.66], "face": "(001)", "cells_in_the_ending": 1, "outer_planes_before_relaxing": "Sn₂O₄, Zn at 1.2 Å, Zn₂O₄ at 2.2 Å", "on_the_relaxed_bare_face": "each element's outermost atom lies at a depth of 0.0 Å for O, 0.2 Å for Sn and 1.2 Å for Zn", "hse06_gap_eV": 2.82, "r2scan_rvv10_gap_without_spin_orbit_coupling_eV": 1.53, "spin_orbit_coupling_included": true, "bare_ionisation_energy_eV": 6.77, "bare_electron_affinity_eV": 3.95}, "film": {"formula": "Na3AgO2", "space_group": "Ibam", "lattice_lengths_A": [5.398, 10.775, 5.832], "face": "(110)", "cells_in_the_ending": 1, "outer_planes_before_relaxing": "Na, O at 0.4 Å, Na₂ at 1.3 Å, O at 1.7 Å (the cut goes through a plane of Na₂, and leaves it partly filled, with Na)", "on_the_relaxed_bare_face": "each element's outermost atom lies at a depth of 0.0 Å for Na, 0.4 Å for O and 2.2 Å for Ag", "note": "The lattice lengths are the unstrained crystal's, and the bare levels the strained film's.", "hse06_gap_eV": 2.29, "r2scan_rvv10_gap_without_spin_orbit_coupling_eV": 1.51, "spin_orbit_coupling_included": true, "bare_ionisation_energy_eV": 3.27, "bare_electron_affinity_eV": 0.98}, "fit": "2 cells of Na₃AgO₂(110) on 2 of Zn₂SnO₄(001), with [001] along [100], in 74.6 Å² and 288 atoms; the film is strained by +3.5% and +2.6% in the plane and −1.8% along its normal", "values": {"valence_offset_eV": 0.94, "conduction_offset_eV": 0.42, "work_of_separation_J_per_m2": 1.76, "shortest_distance_across_A": 1.99, "interface_dipole_eV": -2.55, "alignment": "staggered (type II), with the lower conduction edge in Zn₂SnO₄ and the higher valence edge in Na₃AgO₂"}, "standard_errors": {}, "definitions": {"valence_offset_eV": "The film's valence edge less the substrate's.", "conduction_offset_eV": "The film's conduction edge less the substrate's.", "work_of_separation_J_per_m2": "The energy to part the interface into two relaxed slabs, with the film still strained.", "shortest_distance_across_A": "The shortest distance between an atom of the substrate and one of the film.", "interface_dipole_eV": "How far joining raises the film's levels against the substrate's, from where a common vacuum level puts them."}, "search": ["the learned potential PET-MAD, with D3's dispersion, relaxed 32 placings of 2 pairs of endings, and has a work of separation of 1.75 J/m² for this one", "Zn₂SnO₄ ends, before relaxing and in one cell of its face, in Sn₂O₄, Zn at 1.2 Å, Zn₂O₄ at 2.2 Å", "Na₃AgO₂ ends, before relaxing and in one cell of its face, in Na, O at 0.4 Å, Na₂ at 1.3 Å, O at 1.7 Å (the cut goes through a plane of Na₂, and leaves it partly filled, with Na)", "Zn₂SnO₄'s indices are on its ordered cell's axes, and its (001) is the (100) face of its parent spinel"], "other_endings": ["in the same DFT with Zn₂SnO₄ ending in Zn, Zn₂O₄ at 0.9 Å, Zn at 1.9 Å, which ranks 0.30 J/m² behind: valence offset +2.07 eV, conduction offset +1.55 eV, dipole −1.63 eV and work of separation 1.43 J/m², with a bare ionisation energy of 6.98 eV for Zn₂SnO₄ and O–Zn nearest across (its joined cell's furthest atom, of Na, moved 1.22 Å; less sure, for charge in r²SCAN's own bands, a rearranged joined cell and a rearranged bare slab)"], "bonding": "shortest distance across 1.99 Å (O–Sn, the film's atom first); contacts within 1.17 times their covalent radii and 0.7 Å of both atoms' shortest: O–Sn 4.0 per nm² at 1.99–2.17 Å, Na–O 12.1 per nm² at 2.13–2.49 Å", "structure": {"cell_A": [[5.984, 0.0, 0.0], [0.0, 12.472, 0.0], [0.0, 0.0, 64.0]], "symbols": "Zn O O Zn Zn O O Zn O O Sn Sn O O Zn O O Zn Zn O O Zn O O Sn Sn O O Zn O O Zn Zn O O Zn O O Sn Sn O O Zn O O Zn Zn O O Zn O O Sn Sn O O Zn O O Zn Zn O O Zn O O Sn Sn O O Zn O O Zn Zn O O Zn O O Sn Sn O O Zn O O Zn Zn O O Zn O O Sn Sn O O Zn O O Zn Zn O O Zn O O Sn Sn O O Zn O O Zn Zn O O Zn O O Sn Sn O O Zn O O Zn Zn O O Zn O O Sn Sn O O Zn O O Zn Zn O O Zn O O Sn Sn O O Zn O O Zn Zn O O Zn O O Sn Sn O O Na O Na Na O Ag Ag O Na Na O Na Na O Na Na O Ag Ag O Na Na O Na Na O Na Na O Ag Ag O Na Na O Na Na O Na Na O Ag Ag O Na Na O Na Na O Na Na O Ag Ag O Na Na O Na Na O Na Na O Ag Ag O Na Na O Na Na O Na Na O Ag Ag O Na Na O Na Na O Na Na O Ag Ag O Na Na O Na Na O Na Na O Ag Ag O Na Na O Na Na O Na Na O Ag Ag O Na Na O Na", "substrate_atoms": 168, "positions_from_the_learned_potential_A": [[2.98, 4.68, 7.49], [5.98, 0.12, 7.74], [5.98, 2.99, 7.74], [1.31, 1.56, 7.88], [4.67, 1.56, 7.88], [2.99, 2.91, 7.93], [2.99, 0.2, 7.93], [5.98, 4.68, 8.61], [1.61, 1.56, 10.04], [4.38, 1.56, 10.04], [2.99, 3.1, 10.04], [2.99, 0.02, 10.04], [4.35, 4.68, 9.97], [1.63, 4.68, 9.97], [0.0, 1.56, 11.24], [2.99, 3.23, 12.07], [2.99, 6.12, 12.07], [4.49, 4.68, 12.17], [1.5, 4.68, 12.17], [0.0, 6.13, 12.29], [0.0, 3.22, 12.29], [2.99, 1.56, 13.11], [4.59, 4.68, 14.33], [1.4, 4.68, 14.33], [0.0, 0.0, 14.33], [0.0, 3.12, 14.33], [1.4, 1.56, 14.34], [4.59, 1.56, 14.34], [2.99, 4.68, 15.55], [0.0, 0.11, 16.37], [0.0, 3.01, 16.37], [1.5, 1.56, 16.5], [4.49, 1.56, 16.5], [2.99, 3.01, 16.62], [2.99, 0.11, 16.62], [0.0, 4.68, 17.44], [1.59, 1.56, 18.66], [4.39, 1.56, 18.66], [2.99, 3.12, 18.66], [2.99, 0.0, 18.66], [4.39, 4.68, 18.67], [1.59, 4.68, 18.67], [0.0, 1.56, 19.88], [2.99, 3.22, 20.7], [2.99, 6.13, 20.7], [4.49, 4.68, 20.83], [1.5, 4.68, 20.83], [0.0, 6.13, 20.95], [0.0, 3.22, 20.95], [2.99, 1.56, 21.77], [4.59, 4.68, 22.99], [1.4, 4.68, 22.99], [0.0, 0.0, 22.99], [0.0, 3.12, 22.99], [1.4, 1.56, 23.0], [4.59, 1.56, 23.0], [2.99, 4.68, 24.21], [0.0, 0.11, 25.03], [0.0, 3.01, 25.03], [1.5, 1.56, 25.16], [4.49, 1.56, 25.16], [2.99, 3.01, 25.28], [2.99, 0.11, 25.28], [0.0, 4.68, 26.1], [1.63, 1.53, 27.32], [4.39, 1.55, 27.3], [2.99, 3.14, 27.29], [3.01, 12.44, 27.31], [4.38, 4.7, 27.32], [1.59, 4.69, 27.32], [0.0, 1.45, 28.48], [2.99, 3.27, 29.32], [2.97, 6.17, 29.36], [4.49, 4.71, 29.45], [1.48, 4.78, 29.47], [5.94, 6.16, 29.63], [0.03, 3.16, 29.43], [2.79, 1.56, 30.09], [4.63, 4.48, 31.49], [1.3, 4.67, 31.58], [0.43, 12.43, 31.85], [0.11, 3.05, 31.41], [1.69, 1.71, 31.65], [5.13, 1.57, 32.36], [2.98, 10.91, 7.49], [5.98, 6.36, 7.74], [5.98, 9.23, 7.74], [1.31, 7.79, 7.88], [4.67, 7.79, 7.88], [2.99, 9.15, 7.93], [2.99, 6.44, 7.93], [5.98, 10.91, 8.61], [1.61, 7.79, 10.04], [4.38, 7.79, 10.04], [2.99, 9.33, 10.04], [2.99, 6.25, 10.04], [4.35, 10.91, 9.97], [1.63, 10.91, 9.97], [0.0, 7.79, 11.24], [2.99, 9.47, 12.07], [2.99, 12.36, 12.07], [4.49, 10.91, 12.17], [1.5, 10.91, 12.17], [0.0, 12.37, 12.29], [0.0, 9.46, 12.29], [2.99, 7.79, 13.11], [4.59, 10.91, 14.33], [1.4, 10.91, 14.33], [0.0, 6.24, 14.33], [0.0, 9.35, 14.33], [1.4, 7.79, 14.34], [4.59, 7.79, 14.34], [2.99, 10.91, 15.55], [0.0, 6.34, 16.37], [0.0, 9.25, 16.37], [1.5, 7.79, 16.5], [4.49, 7.79, 16.5], [2.99, 9.25, 16.62], [2.99, 6.34, 16.62], [0.0, 10.91, 17.44], [1.59, 7.79, 18.66], [4.39, 7.79, 18.66], [2.99, 9.35, 18.66], [2.99, 6.24, 18.66], [4.39, 10.91, 18.67], [1.59, 10.91, 18.67], [0.0, 7.79, 19.88], [2.99, 9.46, 20.7], [2.99, 12.37, 20.7], [4.49, 10.91, 20.83], [1.5, 10.91, 20.83], [0.0, 12.37, 20.95], [0.0, 9.46, 20.95], [2.99, 7.79, 21.77], [4.59, 10.91, 22.99], [1.4, 10.91, 22.99], [0.0, 6.24, 22.99], [0.0, 9.35, 22.99], [1.4, 7.79, 23.0], [4.59, 7.79, 23.0], [2.99, 10.91, 24.21], [0.0, 6.34, 25.03], [0.0, 9.25, 25.03], [1.5, 7.79, 25.16], [4.49, 7.79, 25.16], [2.99, 9.25, 25.28], [2.99, 6.34, 25.28], [0.0, 10.91, 26.1], [1.58, 7.82, 27.32], [4.39, 7.8, 27.3], [3.01, 9.36, 27.34], [2.98, 6.26, 27.32], [4.42, 10.91, 27.35], [1.59, 10.91, 27.35], [5.95, 7.83, 28.58], [2.97, 9.46, 29.37], [3.07, 12.34, 29.35], [4.52, 10.97, 29.67], [1.42, 10.79, 29.5], [0.14, 12.46, 29.78], [5.86, 9.43, 29.71], [2.85, 7.82, 30.47], [4.79, 11.11, 31.77], [1.43, 10.66, 31.54], [5.84, 6.18, 31.69], [5.86, 9.33, 31.83], [1.28, 7.75, 31.84], [4.45, 7.8, 31.69], [0.59, 9.63, 56.51], [4.99, 1.78, 56.04], [0.58, 0.34, 55.39], [3.81, 0.01, 55.44], [5.39, 10.82, 54.89], [2.24, 2.56, 54.26], [5.21, 2.58, 54.18], [2.25, 0.51, 53.71], [0.84, 11.21, 53.11], [3.81, 11.18, 53.12], [5.32, 3.29, 52.24], [3.78, 1.32, 51.89], [0.78, 1.33, 51.88], [5.29, 11.89, 51.47], [0.8, 10.17, 50.64], [3.81, 10.17, 50.64], [2.3, 2.09, 50.16], [2.3, 0.09, 49.51], [5.3, 0.08, 49.51], [2.31, 10.55, 48.85], [3.81, 2.48, 48.38], [0.8, 2.48, 48.38], [5.3, 0.76, 47.55], [3.8, 11.31, 47.14], [0.81, 11.31, 47.14], [2.31, 3.15, 46.73], [3.79, 1.43, 45.9], [0.82, 1.43, 45.9], [2.3, 12.06, 45.42], [2.3, 10.06, 44.77], [5.3, 10.05, 44.77], [5.3, 1.82, 44.11], [3.81, 12.45, 43.63], [0.8, 12.45, 43.64], [5.3, 10.73, 42.81], [0.81, 2.57, 42.4], [3.8, 2.57, 42.4], [2.31, 0.64, 41.99], [3.79, 11.4, 41.16], [0.82, 11.4, 41.16], [5.3, 3.33, 40.68], [5.3, 1.32, 40.03], [2.31, 1.32, 40.02], [5.3, 11.79, 39.37], [0.82, 3.71, 38.89], [3.79, 3.71, 38.89], [2.3, 1.99, 38.09], [0.71, 0.1, 37.67], [3.76, 0.05, 37.62], [2.32, 10.59, 37.26], [0.85, 2.72, 36.54], [3.81, 2.58, 36.33], [5.19, 0.75, 35.97], [5.23, 11.35, 34.95], [2.01, 11.42, 35.4], [2.25, 3.15, 34.78], [0.42, 1.74, 34.3], [3.21, 1.31, 33.55], [1.48, 12.37, 33.64], [2.97, 4.03, 32.8], [3.58, 3.39, 56.51], [2.0, 8.02, 56.04], [3.57, 6.58, 55.39], [0.82, 6.24, 55.44], [2.4, 4.58, 54.89], [5.23, 8.8, 54.26], [2.22, 8.82, 54.18], [5.24, 6.75, 53.71], [3.83, 4.97, 53.11], [0.82, 4.94, 53.12], [2.32, 9.52, 52.24], [0.79, 7.56, 51.89], [3.78, 7.57, 51.88], [2.3, 5.65, 51.47], [3.79, 3.93, 50.64], [0.82, 3.93, 50.64], [5.3, 8.33, 50.16], [5.3, 6.32, 49.51], [2.31, 6.32, 49.51], [5.3, 4.32, 48.85], [0.82, 8.72, 48.38], [3.79, 8.72, 48.38], [2.3, 7.0, 47.55], [0.81, 5.07, 47.14], [3.8, 5.07, 47.14], [5.3, 9.38, 46.73], [0.8, 7.67, 45.9], [3.81, 7.67, 45.9], [5.3, 5.83, 45.42], [5.3, 3.82, 44.77], [2.31, 3.82, 44.77], [2.31, 8.05, 44.11], [0.82, 6.21, 43.63], [3.79, 6.21, 43.64], [2.3, 4.5, 42.81], [3.8, 8.81, 42.4], [0.81, 8.81, 42.4], [5.3, 6.88, 41.99], [0.8, 5.16, 41.16], [3.81, 5.16, 41.16], [2.3, 9.56, 40.68], [2.3, 7.56, 40.03], [5.3, 7.55, 40.02], [2.31, 5.55, 39.37], [3.81, 9.95, 38.89], [0.8, 9.95, 38.89], [5.32, 8.25, 38.04], [3.84, 6.33, 37.63], [0.84, 6.32, 37.66], [5.3, 4.33, 37.31], [3.81, 8.98, 36.37], [0.87, 8.93, 36.4], [2.44, 7.21, 35.87], [2.35, 5.15, 35.34], [5.39, 5.04, 35.38], [5.5, 9.37, 33.98], [3.95, 7.52, 33.91], [1.07, 7.6, 34.12], [5.57, 6.1, 33.66], [3.05, 10.62, 32.9]], "relaxed_positions_A": [[2.98, 4.68, 7.49], [5.98, 0.12, 7.74], [5.98, 2.99, 7.74], [1.31, 1.56, 7.88], [4.67, 1.56, 7.88], [2.99, 2.91, 7.93], [2.99, 0.2, 7.93], [5.98, 4.68, 8.61], [1.61, 1.56, 10.04], [4.38, 1.56, 10.04], [2.99, 3.1, 10.04], [2.99, 0.02, 10.04], [4.35, 4.68, 9.97], [1.63, 4.68, 9.97], [0.0, 1.56, 11.24], [2.99, 3.23, 12.07], [2.99, 6.12, 12.07], [4.49, 4.68, 12.17], [1.5, 4.68, 12.17], [0.0, 6.13, 12.29], [0.0, 3.22, 12.29], [2.99, 1.56, 13.11], [4.59, 4.68, 14.33], [1.4, 4.68, 14.33], [0.0, 0.0, 14.33], [0.0, 3.12, 14.33], [1.4, 1.56, 14.34], [4.59, 1.56, 14.34], [2.99, 4.68, 15.55], [0.0, 0.11, 16.37], [0.0, 3.01, 16.37], [1.5, 1.56, 16.5], [4.49, 1.56, 16.5], [2.99, 3.01, 16.62], [2.99, 0.11, 16.62], [0.0, 4.68, 17.44], [1.59, 1.56, 18.66], [4.39, 1.56, 18.66], [2.99, 3.12, 18.66], [2.99, 0.0, 18.66], [4.39, 4.68, 18.67], [1.59, 4.68, 18.67], [0.0, 1.56, 19.88], [2.99, 3.22, 20.7], [2.99, 6.13, 20.7], [4.49, 4.68, 20.83], [1.5, 4.68, 20.83], [0.0, 6.13, 20.95], [0.0, 3.22, 20.95], [2.99, 1.56, 21.77], [4.59, 4.68, 22.99], [1.4, 4.68, 22.99], [0.0, 0.0, 22.99], [0.0, 3.12, 22.99], [1.4, 1.56, 23.0], [4.59, 1.56, 23.0], [2.99, 4.68, 24.21], [0.0, 0.11, 25.03], [0.0, 3.01, 25.03], [1.5, 1.56, 25.16], [4.49, 1.56, 25.16], [2.99, 3.01, 25.28], [2.99, 0.11, 25.28], [0.0, 4.68, 26.1], [1.63, 1.53, 27.31], [4.39, 1.55, 27.3], [2.99, 3.13, 27.29], [3.01, 12.44, 27.31], [4.38, 4.7, 27.31], [1.59, 4.69, 27.32], [0.0, 1.45, 28.47], [2.99, 3.27, 29.31], [2.96, 6.17, 29.35], [4.49, 4.71, 29.44], [1.48, 4.78, 29.47], [5.94, 6.17, 29.63], [0.03, 3.16, 29.43], [2.8, 1.56, 30.1], [4.63, 4.48, 31.48], [1.3, 4.67, 31.57], [0.43, 12.43, 31.85], [0.11, 3.05, 31.41], [1.68, 1.71, 31.63], [5.12, 1.57, 32.34], [2.98, 10.91, 7.49], [5.98, 6.36, 7.74], [5.98, 9.23, 7.74], [1.31, 7.79, 7.88], [4.67, 7.79, 7.88], [2.99, 9.15, 7.93], [2.99, 6.44, 7.93], [5.98, 10.91, 8.61], [1.61, 7.79, 10.04], [4.38, 7.79, 10.04], [2.99, 9.33, 10.04], [2.99, 6.25, 10.04], [4.35, 10.91, 9.97], [1.63, 10.91, 9.97], [0.0, 7.79, 11.24], [2.99, 9.47, 12.07], [2.99, 12.36, 12.07], [4.49, 10.91, 12.17], [1.5, 10.91, 12.17], [0.0, 12.37, 12.29], [0.0, 9.46, 12.29], [2.99, 7.79, 13.11], [4.59, 10.91, 14.33], [1.4, 10.91, 14.33], [0.0, 6.24, 14.33], [0.0, 9.35, 14.33], [1.4, 7.79, 14.34], [4.59, 7.79, 14.34], [2.99, 10.91, 15.55], [0.0, 6.34, 16.37], [0.0, 9.25, 16.37], [1.5, 7.79, 16.5], [4.49, 7.79, 16.5], [2.99, 9.25, 16.62], [2.99, 6.34, 16.62], [0.0, 10.91, 17.44], [1.59, 7.79, 18.66], [4.39, 7.79, 18.66], [2.99, 9.35, 18.66], [2.99, 6.24, 18.66], [4.39, 10.91, 18.67], [1.59, 10.91, 18.67], [0.0, 7.79, 19.88], [2.99, 9.46, 20.7], [2.99, 12.37, 20.7], [4.49, 10.91, 20.83], [1.5, 10.91, 20.83], [0.0, 12.37, 20.95], [0.0, 9.46, 20.95], [2.99, 7.79, 21.77], [4.59, 10.91, 22.99], [1.4, 10.91, 22.99], [0.0, 6.24, 22.99], [0.0, 9.35, 22.99], [1.4, 7.79, 23.0], [4.59, 7.79, 23.0], [2.99, 10.91, 24.21], [0.0, 6.34, 25.03], [0.0, 9.25, 25.03], [1.5, 7.79, 25.16], [4.49, 7.79, 25.16], [2.99, 9.25, 25.28], [2.99, 6.34, 25.28], [0.0, 10.91, 26.1], [1.58, 7.82, 27.32], [4.39, 7.8, 27.3], [3.01, 9.36, 27.34], [2.98, 6.26, 27.32], [4.41, 10.91, 27.34], [1.59, 10.91, 27.35], [5.95, 7.84, 28.58], [2.97, 9.45, 29.37], [3.07, 12.33, 29.35], [4.52, 10.97, 29.67], [1.42, 10.79, 29.5], [0.14, 12.46, 29.77], [5.86, 9.43, 29.71], [2.85, 7.81, 30.47], [4.79, 11.11, 31.76], [1.43, 10.66, 31.54], [5.84, 6.18, 31.69], [5.86, 9.33, 31.83], [1.28, 7.75, 31.84], [4.45, 7.8, 31.68], [0.59, 9.62, 56.54], [4.99, 1.78, 56.07], [0.58, 0.34, 55.42], [3.81, 0.0, 55.46], [5.39, 10.81, 54.92], [2.24, 2.56, 54.29], [5.21, 2.58, 54.21], [2.25, 0.51, 53.74], [0.84, 11.2, 53.14], [3.81, 11.17, 53.15], [5.32, 3.28, 52.27], [3.78, 1.32, 51.92], [0.78, 1.33, 51.91], [5.29, 11.88, 51.5], [0.8, 10.16, 50.67], [3.81, 10.16, 50.67], [2.3, 2.09, 50.19], [2.3, 0.08, 49.54], [5.3, 0.08, 49.54], [2.31, 10.55, 48.88], [3.81, 2.47, 48.4], [0.8, 2.47, 48.4], [5.3, 0.76, 47.58], [3.8, 11.3, 47.17], [0.81, 11.3, 47.17], [2.31, 3.14, 46.76], [3.79, 1.43, 45.93], [0.82, 1.43, 45.93], [2.3, 12.06, 45.45], [2.3, 10.05, 44.8], [5.3, 10.05, 44.79], [5.3, 1.81, 44.14], [3.81, 12.44, 43.66], [0.8, 12.44, 43.66], [5.3, 10.73, 42.83], [0.81, 2.57, 42.42], [3.8, 2.57, 42.43], [2.31, 0.64, 42.02], [3.79, 11.4, 41.19], [0.82, 11.4, 41.19], [5.3, 3.32, 40.71], [5.3, 1.32, 40.06], [2.31, 1.31, 40.05], [5.3, 11.78, 39.4], [0.82, 3.71, 38.92], [3.79, 3.71, 38.92], [2.3, 1.98, 38.11], [0.71, 0.09, 37.7], [3.77, 0.05, 37.65], [2.32, 10.59, 37.26], [0.85, 2.7, 36.56], [3.8, 2.57, 36.35], [5.19, 0.74, 35.96], [5.23, 11.35, 34.92], [2.01, 11.43, 35.41], [2.24, 3.15, 34.79], [0.42, 1.75, 34.3], [3.21, 1.32, 33.56], [1.47, 12.37, 33.64], [2.98, 4.05, 32.81], [3.58, 3.39, 56.54], [2.0, 8.01, 56.07], [3.57, 6.57, 55.42], [0.82, 6.24, 55.46], [2.4, 4.58, 54.92], [5.23, 8.79, 54.29], [2.22, 8.81, 54.21], [5.24, 6.74, 53.74], [3.83, 4.97, 53.14], [0.82, 4.93, 53.15], [2.32, 9.52, 52.27], [0.79, 7.56, 51.92], [3.78, 7.56, 51.91], [2.3, 5.65, 51.5], [3.79, 3.93, 50.67], [0.82, 3.93, 50.67], [5.3, 8.32, 50.19], [5.3, 6.32, 49.54], [2.31, 6.32, 49.54], [5.3, 4.31, 48.88], [0.82, 8.71, 48.4], [3.79, 8.71, 48.4], [2.3, 6.99, 47.58], [0.81, 5.07, 47.17], [3.8, 5.07, 47.17], [5.3, 9.38, 46.76], [0.8, 7.66, 45.93], [3.81, 7.66, 45.93], [5.3, 5.82, 45.45], [5.3, 3.82, 44.8], [2.31, 3.81, 44.79], [2.31, 8.05, 44.14], [0.82, 6.21, 43.66], [3.79, 6.21, 43.66], [2.3, 4.49, 42.83], [3.8, 8.8, 42.42], [0.81, 8.8, 42.43], [5.3, 6.87, 42.02], [0.8, 5.16, 41.19], [3.81, 5.16, 41.19], [2.3, 9.56, 40.71], [2.3, 7.55, 40.06], [5.3, 7.55, 40.05], [2.31, 5.55, 39.4], [3.81, 9.94, 38.92], [0.8, 9.94, 38.92], [5.32, 8.25, 38.06], [3.84, 6.33, 37.65], [0.84, 6.32, 37.68], [5.3, 4.33, 37.32], [3.81, 8.99, 36.38], [0.86, 8.93, 36.41], [2.44, 7.22, 35.87], [2.34, 5.16, 35.35], [5.38, 5.03, 35.39], [5.49, 9.37, 33.97], [3.93, 7.51, 33.91], [1.06, 7.6, 34.12], [5.56, 6.09, 33.66], [3.05, 10.63, 32.92]], "largest_force_eV_per_A": 0.074}, "notes_on_the_results": {"warnings": ["Na₃AgO₂'s bare levels, and so the dipole, are those of its partly filled plane, and may be far from a real surface's. So may the line-up, where the crystals hardly bond.", "The joined cell has rearranged, moving an atom of Na in Na₃AgO₂ by 2.2 Å, and another search could end elsewhere.", "The crystals have begun to react or mix, and the values include that. These atoms have lost at least half of their shortest bonds to their own crystal, and are bonded to the other: 1 Na of Na₃AgO₂ (from O to O) and 1 O of Na₃AgO₂ (from Na to Sn).", "Alone, the slab of Na₃AgO₂ has rearranged, moving an atom of Na by 2.9 Å. Its bare levels are that slab's, and the work is measured against it."]}, "run_times": ["structure search with the learned potential PET-MAD and D3 (288 atoms): 1,125 s on 16 vCPUs (AMD EPYC).", "r²SCAN+rVV10 potentials and edges of a bulk crystal in our DFT code, 2 runs (12 to 14 atoms): 8 to 10 s each on 16 vCPUs (AMD EPYC).", "HSE06 band edges of a bulk crystal in our DFT code, 2 runs (12 to 14 atoms): 15 to 28 s each on 16 vCPUs (AMD EPYC, Intel Xeon).", "r²SCAN+rVV10 relaxation of a slab in our DFT code, 2 runs (288 atoms): 310 to 549 s each on 60 vCPUs (AMD EPYC).", "r²SCAN+rVV10 single point of a slab in our DFT code, 2 runs (288 atoms): 173 to 186 s each on 60 vCPUs (AMD EPYC).", "r²SCAN+rVV10 relaxation of a slab in our DFT code, 3 runs (120 to 168 atoms): 168 to 232 s each on 16 vCPUs (AMD EPYC, Intel Xeon).", "r²SCAN+rVV10 single point of a slab in our DFT code, 3 runs (120 to 168 atoms): 79 to 135 s each on 16 vCPUs (AMD EPYC)."]}